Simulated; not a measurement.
{"reaction": "Cu(iPr-amd) + Al(C2H5)3 → Cu(C2H5) + Al(iPr-amd)(C2H5)2", "what": "Exchange of ligands in the gas: iPr-amd on Cu changes places with C2H5 on the Al of Al(C2H5)3.", "abbreviations": {"iPr-amd": "N,N'-diisopropylacetamidinate, C8H17N2"}, "about": "One reaction of two uncharged molecules in the gas. The first is a precursor for atomic layer or chemical vapour deposition, a fragment of one or the product of its earlier exchanges, and the other a co-reactant, etchant, by-product or radical that it may meet. Such reactions run where doses overlap, and are only analogues of those on a surface. The reaction was listed by rule, so the same pair may react faster in another way, and its molecules may never have been made. Each is taken as a monomer, though some, such as BH3 and many of Al's, dimerise. Formulas show which atoms are joined, and no multiple bonds.", "method": {"program": "PySCF 2.15.1, in Gaussian basis sets with density fitting. Elements beyond Kr have scalar-relativistic core potentials, and lighter ones no relativity.", "search": "The learned potential OrbMol-v2 searched each molecule's shapes, conformers and spins. It sought the path from random guesses with the bonds half made, and by drawing the free molecules together, and followed each saddle down on both sides. Isomers of one complex are taken to interconvert freely.", "structures": "The lowest few forms of each molecule and the lowest path's saddles were relaxed in ωB97X-D3(BJ), in def2-TZVP with def2-SVP on C and H. So were that path's intermediates, and the reactants' complex and the deepest one where the potential binds them by over 34 kJ/mol, in one whole spin. That functional also gave the harmonic vibrations (by finite differences), the dipoles, the Mayer bond orders and the Hirshfeld charges, whose free atoms are spherical, spin-restricted Hartree–Fock ones.", "energies": "Single points on those structures in def2-TZVPD, with no counterpoise correction. ωB97M-V is the main method, and each molecule has the spin that is lowest in it. Open shells are unrestricted, and so is a singlet saddle, pair's complex or molecule with a partly filled d shell, where ωB97X-D3(BJ) finds that lower. Those states were tested for stability only in that functional, from which the others start. The d⁰ molecules of Cr, Ru and Os were tested too, unless a doubt says otherwise, but are taken as open shells only where all four functionals prefer that by 8 kJ/mol or more, since exact exchange favours it. Other singlet molecules are restricted and untested. r²SCAN has no exact exchange, and usually puts barriers too low. Spin–orbit coupling is left out, but for the levels of free O, OH and halogen atoms, which are from separate first-order PBE0 runs in our DFT code.", "thermal_terms": "Ideal gases at 1 bar, of rigid rotors with unscaled harmonic vibrations, each in one conformer. The entropy of modes under about 100 cm⁻¹ is damped by Grimme's formula. All the methods share these terms.", "rates": "Transition-state theory from the free reactants over each saddle, with Eckart's tunnelling. That is in series with their meeting, as hard spheres 5 Å across, and with the products' parting, by detailed balance with such a meeting (or for a single product, with its falling apart at kT/h). They're forward rates, in the limit of high pressure, with any complex in a steady state. An error of 10 kJ/mol changes one eightfold at 300 °C. The shared entropies' error can be tenfold too, and isn't in the spread."}, "known_errors": ["Against measurements on small molecules, ωB97M-V missed three of our five marks. Its reaction enthalpies are off by 7 kJ/mol on average (8%) in 27 cases with no transition metal, which passed, and by 20 (24%) in 14 with one, which missed. Its 16 rates of abstraction are off threefold on average, which passed. Its 12 other rates are off twentyfold, and their changes between like cases by 106%, which missed. The worst are its only two of transition metals: Ti(NMe2)4 with NH3 is ten million times too slow, for no known reason, and Fe(CO)4 with H2, which changes spin, 20,000 times too fast. Its 20 activation energies are off by 7 kJ/mol (42%), which missed. In that order CCSD(T), which lacks that Ti case, is off by 6%, 16%, elevenfold, eightfold and 21%. Four more cases have no calculated rate. Nearly all the rates are of silanes and germanes, and none is of Mo, W, Ru, Rh or Ir, nor of an exchange between centres, a silylation, an addition to an oxo or a transfer of O.", "In 47 random cases with a rate, most of them small, a separate search from other random starts gave one over ten times higher in 1 (2%), by 300,000 times, and over ten times lower in 2.", "DFT refines only the potential's lowest saddle for a stage, unless that fails. "], "molecules": {"Cu(iPr-amd)": {"spin": "singlet", "reacting_bonds": ["Cu–N 2.02 Å, order 0.49; summed over that group's 2 donor atoms, 0.97"], "charges_e": ["Cu +0.36"], "dipole_D": 0.46, "symmetry_number": 2}, "Al(C2H5)3": {"spin": "singlet", "reacting_bonds": ["Al–C 1.96 Å, order 1.03"], "charges_e": ["Al +0.57"], "dipole_D": 0.0, "symmetry_number": 3}, "Cu(C2H5)": {"spin": "singlet", "reacting_bonds": ["Cu–C 1.92 Å, order 1.09"], "charges_e": ["Cu +0.26"], "dipole_D": 2.28, "symmetry_number": 1}, "Al(iPr-amd)(C2H5)2": {"spin": "singlet", "reacting_bonds": ["Al–N 1.94 Å, order 0.66; summed over that group's 2 donor atoms, 1.33"], "charges_e": ["Al +0.46"], "dipole_D": 3.73, "symmetry_number": 1}}, "reaction_enthalpy_at_298_K_kJ_mol": {"ωB97M-V": -131.0, "PW6B95-D3(BJ)": -138.0, "PBE0-D3(BJ)": -136.7, "r²SCAN-D4": -143.5, "range": "12.5 kJ/mol, 9% of their mean size", "signs": "agree"}, "of_which_zero_point_kJ_mol": 5.3, "reaction_entropy_at_298_K_J_mol_K": -18.1, "ωB97M-V_reaction_free_energy_at_1_bar_kJ_mol": {"100 °C": -124.5, "200 °C": -123.0, "300 °C": -121.5, "400 °C": -120.1}, "paths": [{"whole_spin": "singlet", "tries": 88, "path": "The lowest found. A lower one may exist.", "stages": [{"no_barrier": "On the potential the free reactants can fall together into the products' complex with no barrier. ωB97X-D3(BJ) single points at 24 places on that approach, from +10 to -275 kJ/mol over those molecules in their lowest spins, show none over 4 kJ/mol, though one between two of them wouldn't show, and that functional and basis tend to bind more than ωB97M-V does."}], "lowest_complexes_found": [{"what": "the products' complex", "enthalpy_over_the_free_reactants_at_298_K_kJ_mol": {"ωB97M-V": -231.7, "PW6B95-D3(BJ)": -239.4, "PBE0-D3(BJ)": -240.4, "r²SCAN-D4": -263.2, "range": "31.5 kJ/mol, 13% of their mean size", "signs": "agree"}, "entropy_at_298_K_J_mol_K": -210.1, "parting": ["Cu–N 3.39 Å, order 0.00", "Al–C 3.93 Å, order 0.00"], "forming": ["Cu–C 1.93 Å, order 1.01", "Al–N 1.92 Å, order 0.71; summed over that group's 2 donor atoms, 1.39"], "other_bonds_between_the_two": ["Cu–Al 2.46 Å, order 0.23", "Cu–C 2.09 Å, order 0.45", "Cu–H 1.97 Å, order 0.14", "C–Al 2.35 Å, order 0.14"], "charge_on_the_first_reactants_atoms_e": 0.32}]}], "rates": {"no_saddle": "The methods enter only by the reaction's free energy, so their agreement says nothing of the rate's error.", "°C": [100, 200, 300, 400], "log10_rate_constant_cm3_per_molecule_and_s": {"hard spheres": [-9.6, -9.5, -9.5, -9.5]}, "ωB97M-V_log10_chance_per_collision": [0.0, 0.0, 0.0, 0.0], "ωB97M-V_limited_at_300_°C_by": "the reactants' meeting, so this is only a ceiling, and the need to line up can make the real rate far lower"}, "run_times": ["search over shapes, conformers and spins, with the learned potential OrbMol-v2, 2 runs (28 to 42 atoms): 116 to 234 s each on 16 vCPUs (AMD EPYC).", "ωB97X-D3(BJ) relaxations and vibrations, and single points in four functionals, in PySCF, 3 runs (8 to 42 atoms): 208 to 7,723 s each on 16 vCPUs (AMD EPYC).", "search over shapes, conformers and spins, with the learned potential OrbMol-v2, 2 runs (8 to 22 atoms): 19 to 98 s each on 4 vCPUs (AMD EPYC).", "ωB97X-D3(BJ) relaxations and vibrations, and single points in four functionals, in PySCF (22 atoms): 856 s on 8 vCPUs (AMD EPYC).", "search for a reaction's path, with the learned potential OrbMol-v2 (50 atoms): 4,074 s on 16 vCPUs (AMD EPYC).", "ωB97X-D3(BJ) single points along a path, in PySCF (50 atoms): 3,280 s on 32 vCPUs (AMD EPYC).", "ωB97X-D3(BJ) relaxation of a complex, its vibrations, and single points in four functionals, in PySCF (50 atoms): 13,293 s on 32 vCPUs (Intel Xeon)."]}